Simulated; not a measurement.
{"material": "Fd-3m Lu₂Ti₂O₇(110) on Fm-3m Tl₂PtCl₆(110)", "family": "junctions of semiconductors and insulators", "design": {"substrate": "Tl2PtCl6", "film": "Lu2Ti2O7", "fit": 1}, "method": "One abrupt interface between two stoichiometric slabs in vacuum, at 0 K, with the film strained to the substrate. Indices are on the axes of each space group's standard setting. Each crystal was relaxed beforehand in r²SCAN+rVV10 in VASP. The learned potential PET-MAD ranked its faces and endings, and with D3 chose the arrangement, and but for magnetic metals and some other magnets set the film's thinning and inner displacements and each slab's far face, which DFT holds as they are. r²SCAN+rVV10 in our DFT code (PAW, 480 eV, dipole correction) relaxed up to 6 Å on each side of the interface, and the same atoms of each slab alone, for up to three pairs of endings. The values are those of the pair with the highest work of separation less the cost of its two cuts, which is the potential's less what the bare slabs gain in DFT. Band edges are those of the unstrained bulk crystals in HSE06, plus any spin–orbit shift from r²SCAN in VASP, lined up by the atoms' potentials in each slab's middle, and followed to the interface along any field there.", "check_against_measurements": {"summary": "The valence offsets were compared with published measurements on 103 pairs, whatever face was measured, and the conduction offsets on 40, many of them derived from measured gaps. They were 0.91 and 0.93 eV off (root mean square). Half of the valence offsets were within 0.38 eV, but 19 missed by over 1 eV, and the worst by 3.9 eV. Sorted afterwards, those with a face that is said to be made neutral by a partly filled plane, or with a warning of a field, did no better than predicting no change, and those with a gap of over 6 eV were about 1.2 eV off. The work and the dipole are unchecked. About a fifth of the library was added after this comparison: most of its magnets, ordered alloys and semimetals, every crystal of over 24 atoms, and those with Pr, Nd or a noble gas.", "properties": {"valence offset": {"bar": "missed, with a mean error in a change of 0.92 eV, against a bar of 0.35 and 1.76 for predicting no change", "least_change_taken_as_resolved": "0.95 eV"}, "conduction offset": {"bar": "missed, with a mean error in a change of 0.70 eV, against a bar of 0.35 and 1.42 for predicting no change", "least_change_taken_as_resolved": "0.95 eV"}}}, "known_limit": "Where our DFT code holds a lanthanide's 4f shell in the core, it uses pslibrary's PAW files with an added f projector. That projector was set by agreement with VASP, so a repeat in VASP isn't wholly independent. Our DFT code often warns that a k-mesh, which is shifted off Γ, lacks the crystal's symmetry. For 107 bulk crystals with that warning, the HSE06 gaps were within 0.1 eV of VASP's. Its effect on the slabs is untested.", "warnings": ["The 4f electrons of Lu are held in the core, as for a trivalent atom, by pslibrary's PAW files with an added f projector that was set by agreement with VASP.", "Nothing tests how far the two crystals would react in time, or whether this interface could be grown. Other faces, endings or oxygen contents can give very different values."], "caution": "Some of these results are doubtful; see the notes after them.", "substrate": {"formula": "Tl2PtCl6", "space_group": "Fm-3m", "lattice_lengths_A": [9.698, 9.698, 9.698], "face": "(110)", "cells_in_the_ending": 1, "outer_planes_before_relaxing": "Cl₂, Tl₂PtCl₂ at 1.6 Å (the cut goes through a plane of Cl₄, and leaves it partly filled, with Cl₂)", "on_the_relaxed_bare_face": "each element's outermost atom lies at a depth of 0.0 Å for Cl, 1.6 Å for Pt and 1.7 Å for Tl", "hse06_gap_eV": 2.56, "r2scan_rvv10_gap_without_spin_orbit_coupling_eV": 1.67, "spin_orbit_coupling_included": true, "bare_ionisation_energy_eV": 7.72, "bare_electron_affinity_eV": 5.16}, "film": {"formula": "Lu2Ti2O7", "space_group": "Fd-3m", "lattice_lengths_A": [9.937, 9.937, 9.937], "face": "(110)", "cells_in_the_ending": 1, "outer_planes_before_relaxing": "LuTiO₂, O₂ at 0.6 Å, Lu₂Ti₂O₆ at 2.0 Å (the cut goes through a plane of Lu₂Ti₂O₄, and leaves it partly filled, with LuTiO₂)", "on_the_relaxed_bare_face": "each element's outermost atom lies at a depth of 0.0 Å for O, 0.3 Å for Ti and 0.3 Å for Lu", "note": "The lattice lengths are the unstrained crystal's, and the bare levels the strained film's.", "hse06_gap_eV": 4.27, "r2scan_rvv10_gap_without_spin_orbit_coupling_eV": 3.05, "spin_orbit_coupling_included": true, "bare_ionisation_energy_eV": 7.05, "bare_electron_affinity_eV": 2.78}, "fit": "1 cell of Lu₂Ti₂O₇(110) on 1 of Tl₂PtCl₆(110), with [1-10] along [1-10], in 66.5 Å² and 186 atoms; the film is strained by −2.4% and −2.4% in the plane and +2.2% along its normal", "values": {"valence_offset_eV": -0.06, "conduction_offset_eV": 1.66, "work_of_separation_J_per_m2": 0.59, "shortest_distance_across_A": 2.8, "interface_dipole_eV": -0.72, "alignment": "between types I and II, as the two valence edges are nearly level"}, "standard_errors": {}, "definitions": {"valence_offset_eV": "The film's valence edge less the substrate's.", "conduction_offset_eV": "The film's conduction edge less the substrate's.", "work_of_separation_J_per_m2": "The energy to part the interface into two relaxed slabs, with the film still strained.", "shortest_distance_across_A": "The shortest distance between an atom of the substrate and one of the film.", "interface_dipole_eV": "How far joining raises the film's levels against the substrate's, from where a common vacuum level puts them."}, "search": ["the learned potential PET-MAD, with D3's dispersion, relaxed 32 placings, and has a work of separation of 0.66 J/m² for this one", "Tl₂PtCl₆ ends, before relaxing and in one cell of its face, in Cl₂, Tl₂PtCl₂ at 1.6 Å (the cut goes through a plane of Cl₄, and leaves it partly filled, with Cl₂)", "Lu₂Ti₂O₇ ends, before relaxing and in one cell of its face, in LuTiO₂, O₂ at 0.6 Å, Lu₂Ti₂O₆ at 2.0 Å (the cut goes through a plane of Lu₂Ti₂O₄, and leaves it partly filled, with LuTiO₂)"], "other_endings": [], "bonding": "shortest distance across 2.80 Å (Lu–Cl, the film's atom first); contacts within 1.17 times their covalent radii and 0.7 Å of both atoms' shortest: Lu–Cl 1.5 per nm² at 2.80 Å, Ti–Cl 3.0 per nm² at 2.95 Å, Ti–Tl 3.0 per nm² at 3.39–3.41 Å", "structure": {"cell_A": [[6.857, 0.0, 0.0], [0.0, 9.698, 0.0], [0.0, 0.0, 56.0]], "symbols": "Cl Cl Tl Tl Pt Cl Cl Cl Cl Cl Cl Tl Tl Pt Cl Cl Cl Cl Cl Cl Tl Tl Pt Cl Cl Cl Cl Cl Cl Tl Tl Pt Cl Cl Cl Cl Cl Cl Tl Tl Pt Cl Cl Cl Cl Cl Cl Tl Tl Pt Cl Cl Cl Cl O O Lu Ti O O Lu Lu Ti Ti O O O O O O O O O O Lu Lu Ti Ti O O O O Lu Lu Ti Ti O O O O O O O O O O Lu Lu Ti Ti O O O O Lu Lu Ti Ti O O O O O O O O O O Lu Lu Ti Ti O O O O Lu Lu Ti Ti O O O O O O O O O O Lu Lu Ti Ti O O O O Lu Lu Ti Ti O O O O O O O O O O Lu Lu Ti Ti O O O O Lu Lu Ti Ti O O O O O O O O Lu Ti O O", "substrate_atoms": 54, "positions_from_the_learned_potential_A": [[1.77, 4.83, 6.65], [5.08, 4.84, 6.64], [0.0, 7.18, 8.33], [0.01, 2.53, 8.35], [3.43, 4.85, 8.27], [3.43, 2.51, 8.3], [3.42, 7.18, 8.28], [5.07, 4.85, 9.95], [1.78, 4.85, 9.95], [5.2, 9.7, 10.13], [1.65, 0.0, 10.12], [3.43, 2.43, 11.76], [3.43, 7.27, 11.76], [6.86, 9.7, 11.77], [0.0, 7.37, 11.77], [6.86, 2.33, 11.77], [1.65, 0.0, 13.42], [5.21, 0.0, 13.42], [1.78, 4.85, 13.56], [5.07, 4.85, 13.56], [0.0, 7.27, 15.21], [0.0, 2.42, 15.21], [3.43, 4.85, 15.21], [3.43, 2.52, 15.21], [3.43, 7.18, 15.21], [5.07, 4.85, 16.85], [1.78, 4.85, 16.85], [5.21, 0.0, 16.99], [1.65, 0.0, 16.99], [3.43, 2.42, 18.64], [3.43, 7.27, 18.64], [0.0, 0.0, 18.64], [0.0, 7.37, 18.64], [0.0, 2.33, 18.64], [1.65, 0.0, 20.28], [5.21, 0.0, 20.28], [1.78, 4.85, 20.42], [5.07, 4.85, 20.42], [6.85, 7.26, 21.99], [0.0, 2.45, 21.91], [3.43, 4.84, 22.08], [3.43, 2.51, 22.05], [3.42, 7.18, 22.07], [5.07, 4.84, 23.75], [1.77, 4.83, 23.74], [5.23, 0.02, 23.84], [1.61, 0.02, 23.84], [3.42, 2.14, 25.3], [3.42, 7.28, 25.42], [6.85, 0.01, 25.52], [6.85, 7.41, 25.45], [6.85, 2.4, 25.42], [1.68, 9.63, 27.13], [5.16, 9.63, 27.13], [5.25, 0.7, 49.35], [1.56, 0.7, 49.36], [3.4, 8.98, 49.05], [6.84, 9.42, 49.04], [1.34, 7.92, 48.87], [5.47, 7.92, 48.87], [1.7, 1.78, 47.35], [5.11, 1.77, 47.35], [1.61, 6.76, 47.43], [5.2, 6.76, 47.43], [3.4, 0.33, 47.29], [6.83, 2.95, 47.38], [6.84, 5.84, 47.56], [3.41, 6.7, 47.96], [6.84, 0.19, 47.31], [3.41, 3.23, 47.49], [1.55, 7.9, 46.0], [1.94, 5.42, 45.95], [4.87, 5.42, 45.95], [5.26, 7.9, 46.0], [6.84, 4.27, 45.78], [3.41, 9.23, 45.35], [6.84, 9.06, 45.47], [3.41, 4.18, 45.89], [5.44, 0.56, 45.19], [4.79, 2.98, 45.27], [2.02, 2.98, 45.28], [1.37, 0.56, 45.19], [5.07, 6.52, 43.79], [1.74, 6.51, 43.79], [5.13, 1.89, 43.77], [1.69, 1.89, 43.77], [6.83, 5.34, 43.82], [3.4, 7.85, 43.74], [3.41, 1.0, 43.74], [6.84, 2.61, 43.77], [3.41, 4.99, 43.79], [6.83, 8.18, 43.84], [4.85, 3.01, 42.26], [5.39, 0.61, 42.27], [1.42, 0.61, 42.27], [1.95, 3.02, 42.26], [3.41, 9.08, 41.98], [6.83, 4.24, 41.98], [3.41, 4.23, 41.98], [6.84, 9.08, 41.98], [1.96, 5.46, 41.69], [1.42, 7.86, 41.69], [5.39, 7.86, 41.69], [4.85, 5.46, 41.69], [1.69, 1.81, 40.18], [5.12, 1.81, 40.18], [1.69, 6.66, 40.18], [5.12, 6.66, 40.18], [3.4, 0.56, 40.18], [6.84, 3.06, 40.18], [6.83, 5.87, 40.18], [3.41, 7.46, 40.19], [6.84, 0.15, 40.18], [3.41, 3.46, 40.18], [1.42, 7.86, 38.67], [1.96, 5.46, 38.68], [4.85, 5.46, 38.68], [5.38, 7.86, 38.67], [6.83, 4.23, 38.39], [3.41, 9.09, 38.39], [6.84, 9.08, 38.39], [3.41, 4.23, 38.39], [5.39, 0.61, 38.1], [4.85, 3.01, 38.1], [1.96, 3.01, 38.1], [1.42, 0.61, 38.1], [5.12, 6.66, 36.6], [1.69, 6.66, 36.6], [5.12, 1.81, 36.59], [1.69, 1.81, 36.59], [6.83, 5.41, 36.6], [3.41, 7.91, 36.59], [3.41, 1.02, 36.59], [6.84, 2.61, 36.6], [3.41, 5.0, 36.59], [6.84, 8.31, 36.59], [4.85, 3.01, 35.09], [5.39, 0.61, 35.09], [1.42, 0.61, 35.09], [1.95, 3.02, 35.09], [3.41, 9.08, 34.8], [6.83, 4.24, 34.8], [3.41, 4.23, 34.8], [6.84, 9.08, 34.8], [1.96, 5.46, 34.51], [1.42, 7.86, 34.51], [5.39, 7.86, 34.51], [4.85, 5.46, 34.51], [1.64, 1.68, 32.96], [5.17, 1.68, 32.96], [1.7, 6.73, 33.0], [5.13, 6.73, 33.0], [3.4, 0.5, 32.96], [6.83, 3.01, 33.02], [6.84, 5.84, 33.03], [3.41, 7.44, 33.04], [6.84, 0.15, 32.99], [3.4, 3.35, 32.95], [1.39, 7.85, 31.53], [2.0, 5.42, 31.57], [4.81, 5.42, 31.58], [5.42, 7.86, 31.52], [6.83, 4.37, 31.38], [3.41, 9.14, 31.0], [6.84, 9.04, 30.92], [3.41, 4.22, 31.3], [5.39, 0.59, 30.83], [4.95, 3.04, 30.8], [1.86, 3.05, 30.8], [1.43, 0.59, 30.83], [5.14, 6.65, 29.41], [1.67, 6.64, 29.43], [5.04, 1.92, 29.33], [1.78, 1.92, 29.33], [6.83, 5.2, 29.45], [3.4, 7.81, 29.4], [3.41, 1.0, 29.28], [6.84, 2.07, 28.89], [3.41, 5.08, 29.49], [6.84, 8.07, 29.35], [4.74, 3.12, 27.94], [2.08, 3.11, 27.94], [6.84, 4.08, 27.65], [3.41, 4.61, 27.77], [1.86, 5.6, 27.41], [4.95, 5.61, 27.41]], "relaxed_positions_A": [[1.77, 4.83, 6.65], [5.08, 4.84, 6.64], [0.0, 7.18, 8.33], [0.01, 2.53, 8.35], [3.43, 4.85, 8.27], [3.43, 2.51, 8.3], [3.42, 7.18, 8.28], [5.07, 4.85, 9.95], [1.78, 4.85, 9.95], [5.2, 9.7, 10.13], [1.65, 0.0, 10.12], [3.43, 2.43, 11.76], [3.43, 7.27, 11.76], [6.86, 9.7, 11.77], [0.0, 7.37, 11.77], [6.86, 2.33, 11.77], [1.65, 0.0, 13.42], [5.21, 0.0, 13.42], [1.78, 4.85, 13.56], [5.07, 4.85, 13.56], [0.0, 7.27, 15.21], [0.0, 2.42, 15.21], [3.43, 4.85, 15.21], [3.43, 2.52, 15.21], [3.43, 7.18, 15.21], [5.07, 4.85, 16.85], [1.78, 4.85, 16.85], [5.21, 0.0, 16.99], [1.65, 0.0, 16.99], [3.43, 2.42, 18.64], [3.43, 7.27, 18.64], [0.0, 0.0, 18.64], [0.0, 7.37, 18.64], [0.0, 2.33, 18.64], [1.65, 0.0, 20.28], [5.21, 0.0, 20.28], [1.78, 4.85, 20.42], [5.07, 4.85, 20.42], [6.85, 7.26, 22.09], [-0.0, 2.45, 21.99], [3.43, 4.85, 22.07], [3.43, 2.52, 22.05], [3.43, 7.17, 22.06], [5.06, 4.85, 23.73], [1.79, 4.85, 23.73], [5.22, 0.04, 23.82], [1.62, 0.04, 23.83], [3.42, 2.1, 25.44], [3.42, 7.25, 25.61], [6.85, 0.03, 25.5], [6.85, 7.44, 25.44], [6.85, 2.41, 25.4], [1.67, 9.67, 27.1], [5.17, 9.67, 27.1], [5.25, 0.69, 49.28], [1.57, 0.7, 49.29], [3.41, 8.97, 48.98], [6.84, 9.41, 48.98], [1.35, 7.91, 48.8], [5.48, 7.91, 48.8], [1.7, 1.77, 47.28], [5.12, 1.77, 47.28], [1.62, 6.75, 47.36], [5.2, 6.75, 47.36], [3.41, 0.33, 47.22], [6.84, 2.94, 47.31], [6.84, 5.84, 47.49], [3.41, 6.7, 47.9], [6.84, 0.18, 47.24], [3.41, 3.23, 47.42], [1.56, 7.9, 45.93], [1.94, 5.41, 45.88], [4.88, 5.41, 45.88], [5.26, 7.9, 45.93], [6.84, 4.27, 45.71], [3.41, 9.22, 45.28], [6.84, 9.06, 45.4], [3.41, 4.18, 45.83], [5.44, 0.56, 45.13], [4.8, 2.98, 45.21], [2.02, 2.98, 45.21], [1.38, 0.56, 45.12], [5.07, 6.51, 43.72], [1.75, 6.51, 43.72], [5.13, 1.88, 43.7], [1.7, 1.88, 43.7], [6.84, 5.34, 43.75], [3.41, 7.85, 43.67], [3.41, 0.99, 43.67], [6.84, 2.61, 43.7], [3.41, 4.99, 43.72], [6.84, 8.18, 43.77], [4.86, 3.01, 42.2], [5.4, 0.6, 42.2], [1.43, 0.6, 42.2], [1.96, 3.01, 42.2], [3.41, 9.08, 41.91], [6.84, 4.24, 41.91], [3.41, 4.23, 41.91], [6.84, 9.08, 41.91], [1.96, 5.45, 41.62], [1.43, 7.86, 41.62], [5.39, 7.86, 41.62], [4.86, 5.46, 41.62], [1.7, 1.81, 40.12], [5.13, 1.8, 40.12], [1.7, 6.66, 40.11], [5.12, 6.66, 40.11], [3.41, 0.56, 40.12], [6.84, 3.06, 40.12], [6.84, 5.86, 40.11], [3.41, 7.45, 40.12], [6.84, 0.15, 40.12], [3.41, 3.46, 40.11], [1.43, 7.86, 38.61], [1.97, 5.45, 38.61], [4.86, 5.45, 38.61], [5.39, 7.86, 38.61], [6.84, 4.23, 38.32], [3.41, 9.08, 38.32], [6.84, 9.08, 38.32], [3.41, 4.23, 38.32], [5.39, 0.6, 38.03], [4.86, 3.01, 38.03], [1.96, 3.01, 38.03], [1.43, 0.61, 38.03], [5.12, 6.66, 36.53], [1.7, 6.65, 36.53], [5.13, 1.81, 36.52], [1.69, 1.81, 36.52], [6.84, 5.41, 36.53], [3.41, 7.9, 36.53], [3.41, 1.01, 36.52], [6.84, 2.6, 36.53], [3.41, 5.0, 36.53], [6.84, 8.31, 36.53], [4.86, 3.01, 35.02], [5.4, 0.6, 35.02], [1.43, 0.6, 35.02], [1.96, 3.01, 35.02], [3.41, 9.08, 34.73], [6.84, 4.24, 34.73], [3.41, 4.23, 34.73], [6.84, 9.08, 34.73], [1.96, 5.45, 34.44], [1.43, 7.86, 34.45], [5.39, 7.86, 34.44], [4.86, 5.46, 34.44], [1.64, 1.66, 32.94], [5.18, 1.66, 32.94], [1.7, 6.72, 32.95], [5.13, 6.73, 32.95], [3.41, 0.49, 32.9], [6.84, 2.99, 32.98], [6.84, 5.82, 32.97], [3.41, 7.45, 32.98], [6.84, 0.16, 32.93], [3.41, 3.32, 32.9], [1.41, 7.85, 31.46], [2.0, 5.42, 31.51], [4.82, 5.42, 31.51], [5.41, 7.85, 31.46], [6.84, 4.35, 31.35], [3.41, 9.13, 30.95], [6.84, 9.02, 30.87], [3.41, 4.21, 31.28], [5.38, 0.58, 30.78], [4.97, 3.05, 30.77], [1.85, 3.05, 30.77], [1.44, 0.57, 30.78], [5.14, 6.61, 29.44], [1.68, 6.61, 29.44], [5.05, 1.91, 29.32], [1.78, 1.91, 29.32], [6.84, 5.18, 29.43], [3.41, 7.77, 29.39], [3.41, 1.0, 29.25], [6.84, 2.09, 28.86], [3.41, 5.06, 29.46], [6.84, 8.02, 29.31], [4.76, 3.11, 27.91], [2.06, 3.11, 27.91], [6.84, 4.06, 27.67], [3.41, 4.59, 27.74], [1.87, 5.6, 27.4], [4.95, 5.61, 27.4]], "largest_force_eV_per_A": 0.02}, "notes_on_the_results": {"warnings": ["Tl₂PtCl₆'s bare levels, and so the dipole, are those of its partly filled plane, and may be far from a real surface's. So may the line-up, where the crystals hardly bond.", "Lu₂Ti₂O₇'s bare levels, and so the dipole, are those of its partly filled plane, and may be far from a real surface's. So may the line-up, where the crystals hardly bond."]}, "run_times": ["structure search with the learned potential PET-MAD and D3 (186 atoms): 640 s on 16 vCPUs (AMD EPYC).", "r²SCAN+rVV10 potentials and edges of a bulk crystal in our DFT code (9 atoms): 7 s on 16 vCPUs (AMD EPYC).", "HSE06 band edges of a bulk crystal in our DFT code (9 atoms): 12 s on 16 vCPUs (AMD EPYC).", "r²SCAN+rVV10 potentials and edges of a bulk crystal in our DFT code (22 atoms): 30 s on 16 vCPUs (AMD EPYC).", "HSE06 band edges of a bulk crystal in our DFT code (22 atoms): 35 s on 60 vCPUs (AMD EPYC).", "r²SCAN+rVV10 relaxation of a slab in our DFT code, 3 runs (132 to 186 atoms): 982 to 6,149 s each on 16 vCPUs (Intel Xeon).", "r²SCAN+rVV10 single point of a slab in our DFT code, 2 runs (132 to 186 atoms): 414 to 6,259 s each on 16 vCPUs (Intel Xeon).", "r²SCAN+rVV10 relaxation of a slab in our DFT code (54 atoms): 59 s on 16 vCPUs (Intel Xeon).", "r²SCAN+rVV10 single point of a slab in our DFT code (54 atoms): 43 s on 16 vCPUs (Intel Xeon)."]}